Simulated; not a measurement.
{"series": "Wet etching by F⁻, with 1 further water molecule: Si(SiH₃)–SiH₃, with H or F on the centre", "what_changes": "the number of F groups on the centre", "about": "These values are gathered from the members' own records, and the series may have further members that aren't given here. A pair of members is compared in the methods that have both. The methods disagree on it if two put it in opposite orders, each by more than any stated margin, and it's otherwise too close to tell if one is within that margin. Signs are counted likewise. A percentage is null where the mean size is within the margin. Agreement between methods doesn't show that they're right.", "quantities": [{"quantity": "the free-energy barrier at 25 °C, in kJ/mol, as the largest rise from the separate reactants, their complex or an intermediate", "methods_and_checks": ["Each cluster is a free molecule, whose name gives the bond that breaks after a dash, or as atoms 1 and 2 of its SMILES, and one step's rate isn't a film's etch rate. The functionals' values are def2-TZVPD single points by PySCF 2.15.1, in SMD water unless another continuum is named, on B3LYP-D4's structures, which a learned potential proposed, and with B3LYP-D4's vibrations. Any CCSD(T) is Psi4 1.11's DLPNO, with MP2's correction to the basis limit and ωB97M-V's solvation. The separate reactants are the cluster alone, and the etchant with its waters, each at 1 mol/L but for water, which is pure. Every method's barrier is along the path whose top is the lowest found by ωB97M-V, though it may start from a minimum beside that path, and every method's highest free energy is on that same path, which needn't be the lowest by the other methods. These calculations missed their check against measurements. ωB97M-V's barriers are 13 kJ/mol (17%) off on average for molecules in water, and order 49 of 53 clearly different pairs rightly, but its differences are about as far off as the measured ones are large. Against films' etch rates it's 27 kJ/mol (30%) off for Si, Ge and their compounds, and 44 (54%) too low for metals' oxides. It orders only 24 of 35 clear pairs of films rightly, and wrongly makes nitride faster than silica in dilute HF, and Ge slower than Si in H₂O₂.", "The continuum alone hydrates a small ion too weakly, so with few waters the separate reactants lie too high, by tens of kJ/mol where there are none, and the levels above them are too low. The barrier can still be much higher, with so little water to carry a proton or hydrate the group that leaves."], "members": [{"member": "SiH₂(SiH₃)–SiH₃", "note": "Associative. Its record lists a doubt.", "ωB97M-V": 57.0, "PBE0-D3(BJ)": 70.7, "r²SCAN-D4": 64.6, "LC-ωPBE-D3(BJ)": 83.5, "CCSD(T)": 63.9, "ωB97M-V in C-PCM": 55.0}, {"member": "Si(SiH₃)F₂–SiH₃", "note": "Associative. Its record lists a doubt.", "ωB97M-V": 62.8, "PBE0-D3(BJ)": 67.7, "r²SCAN-D4": 64.8, "LC-ωPBE-D3(BJ)": 82.9, "CCSD(T)": 62.1, "ωB97M-V in C-PCM": 61.2}], "agreement": {"margin": 4.0, "all methods": {"on_each_member's_sign": {"agree": 2, "disagree": 0}, "on_each_pair's_order": {"agree": 0, "disagree": 0, "too_close_to_tell": 1}}, "PBE0-D3(BJ) against ωB97M-V": {"on_each_member's_sign": {"agree": 2, "disagree": 0}, "on_each_pair's_order": {"agree": 0, "disagree": 0, "too_close_to_tell": 1}, "mean_difference": 9.3, "mean_absolute_difference_as_percent_of_the_mean_size": 15.5, "mean_absolute_difference_in_changes_between_members_as_percent_of_their_mean_size": 151.7}, "r²SCAN-D4 against ωB97M-V": {"on_each_member's_sign": {"agree": 2, "disagree": 0}, "on_each_pair's_order": {"agree": 0, "disagree": 0, "too_close_to_tell": 1}, "mean_difference": 4.8, "mean_absolute_difference_as_percent_of_the_mean_size": 8.0, "mean_absolute_difference_in_changes_between_members_as_percent_of_their_mean_size": 96.6}, "LC-ωPBE-D3(BJ) against ωB97M-V": {"on_each_member's_sign": {"agree": 2, "disagree": 0}, "on_each_pair's_order": {"agree": 0, "disagree": 0, "too_close_to_tell": 1}, "mean_difference": 23.3, "mean_absolute_difference_as_percent_of_the_mean_size": 38.9, "mean_absolute_difference_in_changes_between_members_as_percent_of_their_mean_size": 110.3}, "CCSD(T) against ωB97M-V": {"on_each_member's_sign": {"agree": 2, "disagree": 0}, "on_each_pair's_order": {"agree": 0, "disagree": 0, "too_close_to_tell": 1}, "mean_difference": 3.1, "mean_absolute_difference_as_percent_of_the_mean_size": 6.3, "mean_absolute_difference_in_changes_between_members_as_percent_of_their_mean_size": 131.0}, "ωB97M-V in C-PCM against ωB97M-V": {"on_each_member's_sign": {"agree": 2, "disagree": 0}, "on_each_pair's_order": {"agree": 1, "disagree": 0}, "mean_difference": -1.8, "mean_absolute_difference_as_percent_of_the_mean_size": 3.0, "mean_absolute_difference_in_changes_between_members_as_percent_of_their_mean_size": 6.9}}}, {"quantity": "the path's highest free energy above the separate reactants at 25 °C, in kJ/mol", "methods_and_checks": ["Each cluster is a free molecule, whose name gives the bond that breaks after a dash, or as atoms 1 and 2 of its SMILES, and one step's rate isn't a film's etch rate. The functionals' values are def2-TZVPD single points by PySCF 2.15.1, in SMD water unless another continuum is named, on B3LYP-D4's structures, which a learned potential proposed, and with B3LYP-D4's vibrations. Any CCSD(T) is Psi4 1.11's DLPNO, with MP2's correction to the basis limit and ωB97M-V's solvation. The separate reactants are the cluster alone, and the etchant with its waters, each at 1 mol/L but for water, which is pure. Every method's barrier is along the path whose top is the lowest found by ωB97M-V, though it may start from a minimum beside that path, and every method's highest free energy is on that same path, which needn't be the lowest by the other methods. These calculations missed their check against measurements. ωB97M-V's barriers are 13 kJ/mol (17%) off on average for molecules in water, and order 49 of 53 clearly different pairs rightly, but its differences are about as far off as the measured ones are large. Against films' etch rates it's 27 kJ/mol (30%) off for Si, Ge and their compounds, and 44 (54%) too low for metals' oxides. It orders only 24 of 35 clear pairs of films rightly, and wrongly makes nitride faster than silica in dilute HF, and Ge slower than Si in H₂O₂.", "The continuum alone hydrates a small ion too weakly, so with few waters the separate reactants lie too high, by tens of kJ/mol where there are none, and the levels above them are too low. The barrier can still be much higher, with so little water to carry a proton or hydrate the group that leaves."], "members": [{"member": "SiH₂(SiH₃)–SiH₃", "ωB97M-V": 57.0, "PBE0-D3(BJ)": 70.7, "r²SCAN-D4": 64.6, "LC-ωPBE-D3(BJ)": 83.5, "CCSD(T)": 63.9, "ωB97M-V in C-PCM": 55.0}, {"member": "Si(SiH₃)F₂–SiH₃", "ωB97M-V": 27.7, "PBE0-D3(BJ)": 29.2, "r²SCAN-D4": 25.9, "LC-ωPBE-D3(BJ)": 34.9, "CCSD(T)": 28.5, "ωB97M-V in C-PCM": 30.2}], "agreement": {"margin": 4.0, "all methods": {"on_each_member's_sign": {"agree": 2, "disagree": 0}, "on_each_pair's_order": {"agree": 1, "disagree": 0}}, "PBE0-D3(BJ) against ωB97M-V": {"on_each_member's_sign": {"agree": 2, "disagree": 0}, "on_each_pair's_order": {"agree": 1, "disagree": 0}, "mean_difference": 7.6, "mean_absolute_difference_as_percent_of_the_mean_size": 17.9, "mean_absolute_difference_in_changes_between_members_as_percent_of_their_mean_size": 41.6}, "r²SCAN-D4 against ωB97M-V": {"on_each_member's_sign": {"agree": 2, "disagree": 0}, "on_each_pair's_order": {"agree": 1, "disagree": 0}, "mean_difference": 2.9, "mean_absolute_difference_as_percent_of_the_mean_size": 11.1, "mean_absolute_difference_in_changes_between_members_as_percent_of_their_mean_size": 32.1}, "LC-ωPBE-D3(BJ) against ωB97M-V": {"on_each_member's_sign": {"agree": 2, "disagree": 0}, "on_each_pair's_order": {"agree": 1, "disagree": 0}, "mean_difference": 16.9, "mean_absolute_difference_as_percent_of_the_mean_size": 39.8, "mean_absolute_difference_in_changes_between_members_as_percent_of_their_mean_size": 65.9}, "CCSD(T) against ωB97M-V": {"on_each_member's_sign": {"agree": 2, "disagree": 0}, "on_each_pair's_order": {"agree": 1, "disagree": 0}, "mean_difference": 3.85, "mean_absolute_difference_as_percent_of_the_mean_size": 9.1, "mean_absolute_difference_in_changes_between_members_as_percent_of_their_mean_size": 20.8}, "ωB97M-V in C-PCM against ωB97M-V": {"on_each_member's_sign": {"agree": 2, "disagree": 0}, "on_each_pair's_order": {"agree": 1, "disagree": 0}, "mean_difference": 0.25, "mean_absolute_difference_as_percent_of_the_mean_size": 5.3, "mean_absolute_difference_in_changes_between_members_as_percent_of_their_mean_size": 15.4}}}]}